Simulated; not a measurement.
{"formula": "ZrV4Mn5", "space_group": "P4/mmm", "property": "magnetic ordering temperature, exchange couplings and magnons", "method": {"name": "r²SCAN linear response, with a classical Monte Carlo", "program": "The DFT code and UppASD 6.0.2"}, "notes": ["The spins are turned slightly, with all the electrons free to relax, and the energy is mapped on E = −Σ J e·e over pairs of unit vectors, so a positive J favours parallel spins.", "The Curie–Weiss temperature is much rougher than an ordering temperature, and can have the wrong sign where couplings compete.", "A coupling's neighbours are the number of such pairs that an atom of its first site has, on average.", "An element's sites are numbered as they come in the structure.", "The remaining notes are on the crystal's structure and ground state.", "r²SCAN can give a metal moments that are too large, or that the real one lacks, and can choose the wrong order.", "r²SCAN's large moments on V or Mn made several metals' volumes over 5% too large in our tests."], "caution": "Some of these results are doubtful; see the notes after them.", "structure": {"cell": {"a": 3.022, "c": 15.847}, "sites": [["Zr", "1a", 0, 0, 0], ["V", "2g", 0, 0, 0.2165], ["V", "2g", 0, 0, 0.406], ["Mn", "1d", 0.5, 0.5, 0.5], ["Mn", "2h", 0.5, 0.5, 0.1293], ["Mn", "2h", 0.5, 0.5, 0.313]], "relaxed_in": "r²SCAN", "starting_structure": "a guess, made by putting other elements into a known structure and scaling its cell"}, "values": {"curie_temperature_K": 2680, "mean_field_temperature_K": 3720, "curie_weiss_temperature_K": -5870, "model_keeps_the_order": true, "magnon_bandwidth_meV": 873, "spin_wave_stiffness_meV_Å2": 5590, "exchange_stiffness_pJ_per_m": 58, "mean_spins_with_what_they_induce_μB": {"V1": 2.42, "V2": 2.48, "Mn1": 2.74, "Mn2": 2.64, "Mn3": 2.76}, "chief_couplings": [{"pair": "V1–Mn2", "distance_Å": 2.54, "neighbours": 4, "spins": "opposed", "J_meV": -158.2}, {"pair": "V2–Mn3", "distance_Å": 2.6, "neighbours": 4, "spins": "opposed", "J_meV": -159.1}, {"pair": "V2–Mn1", "distance_Å": 2.6, "neighbours": 4, "spins": "opposed", "J_meV": -155.6}, {"pair": "V1–Mn3", "distance_Å": 2.63, "neighbours": 4, "spins": "opposed", "J_meV": -145.2}, {"pair": "Mn2–Mn3", "distance_Å": 2.91, "neighbours": 1, "spins": "parallel", "J_meV": -2.1}, {"pair": "Mn1–Mn3", "distance_Å": 2.96, "neighbours": 2, "spins": "parallel", "J_meV": -17.8}, {"pair": "V1–V1", "distance_Å": 3.02, "neighbours": 4, "spins": "parallel", "J_meV": -67.1}, {"pair": "V2–V2", "distance_Å": 2.98, "neighbours": 1, "spins": "parallel", "J_meV": -71.7}, {"pair": "V2–V2", "distance_Å": 3.02, "neighbours": 4, "spins": "parallel", "J_meV": -77.0}, {"pair": "Mn2–Mn2", "distance_Å": 4.1, "neighbours": 1, "spins": "parallel", "J_meV": 62.8}]}, "ground_state": {"method": "r²SCAN", "program": "dft", "energy_above_hull_meV_per_atom": 17, "magnetic_order": "ferrimagnetic"}, "notes_on_the_results": {"notes": ["Its ordering temperature is far above any that has been measured, so it is probably much too high.", "In this calculation it is a metal. The moment on Zr (0.86 μB) counts as induced, and not as a spin. Induced moments are by Hirshfeld's partitioning.", "All of one atom's couplings add up to: V1 +1020, V2 +973, Mn1 +1020, Mn2 +725, Mn3 +1010 meV. In such a sum each counts as positive where it favours this order. The model fades them out between 12 and 24 Å, and each sum is of the faded ones, though the chief couplings are given whole. In the model, parallel spins lie 1240 meV per spin above this order, with the structure held.", "In the model this order is stable against every small turn, so no spiral, canting or other order lies lower.", "Couplings that oppose this order cancel 30% of those that favour it. The Monte Carlo's figure is sensitive to errors in that share. In a ferrimagnet the Curie–Weiss temperature describes only the susceptibility far above the transition, and says little about the transition itself.", "The magnons are from linear spin-wave theory without anisotropy. Their stiffness is the geometric mean of three principal values that run from 4900 to 5900 meV Å². The higher magnons would be broadened by the electrons' spin flips.", "The response is on a k-mesh of 648 points, with a smearing of 0.1 eV.", "A metal's distant couplings converge slowly. In our test on 142 metals of up to 16 atoms, by the force theorem, a k-mesh 1.5 times as fine, with the couplings faded out by 36 Å, changed the mean-field temperature by a median 1%. It changed those stiffnesses and magnon speeds that we would give as values by a median 3%, and one in ten by over 14%, and it reversed the order's stability against small turns in 9 of the metals."]}, "run_times": {"this_property": ["r²SCAN single point (10 atoms, 98 k-points, spin-polarised, light settings): 11 s on 4 vCPUs (AMD EPYC).", "r²SCAN single point with exchange couplings (10 atoms, 648 k-points, spin-polarised): 12 min on 8 vCPUs (Intel Xeon).", "UppASD, classical Heisenberg Monte Carlo temperature scan with the model's ground state and spin waves (9 spins and 16,141 couplings per cell, supercells of some thousands of spins): 23 min on 4 vCPUs (AMD EPYC).", "Together these used 3.1 vCPU-hours."]}}